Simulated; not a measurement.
{"formula": "Mg4MoPt15", "space_group": "P4/mmm", "property": "Bader charges", "method": {"name": "r²SCAN, with Bader's analysis of the density", "program": "our DFT code", "known_error": "In our tests on over 100 crystals, our DFT code's and VASP's mean charges of an element differed by 0.01 e in the median, and by about 0.3 e at most, in perchlorates, where our DFT code's match a calculation with all the electrons."}, "notes": ["Sites are numbered by element in the order of the structure's list, and are given only where an element's atoms differ by 0.05 e or more.", "A Bader charge is not an oxidation state: in a salt it's usually smaller, and in an alloy it also counts how the atoms share the space.", "Our own script averages the atoms' charges, and gives any maximum of the density on a bond between two like atoms of a non-metal or metalloid to those atoms.", "Electrons between the atoms, as in an electride, count as an atom's unless the density has a maximum there.", "The values leave out spin–orbit coupling."], "caution": "The crystal's structure or ground state is in some doubt; see the notes after the results.", "structure": {"cell": {"a": 3.927, "c": 19.661}, "sites": [["Mg", "2g", 0, 0, 0.2026], ["Mg", "2g", 0, 0, 0.3998], ["Mo", "1a", 0, 0, 0], ["Pt", "1c", 0.5, 0.5, 0], ["Pt", "2e", 0, 0.5, 0.5], ["Pt", "2h", 0.5, 0.5, 0.1995], ["Pt", "2h", 0.5, 0.5, 0.3999], ["Pt", "4i", 0, 0.5, 0.0978], ["Pt", "4i", 0, 0.5, 0.3003]], "relaxed_in": "r²SCAN", "starting_structure": "a guess, made by putting other elements into another crystal's structure, and relaxing or resizing it with learned potentials"}, "values": {"mean_charges_e": {"Mg": 1.66, "Mo": 1.3, "Pt": -0.53}, "charges_of_unlike_sites_e": {"Pt1": -0.38, "Pt2": -0.55, "Pt3": -0.59, "Pt4": -0.55, "Pt5": -0.48, "Pt6": -0.56}, "mean_basin_volumes_Å3": {"Mg": 4.9, "Mo": 12.0, "Pt": 18.1}}, "ground_state": {"method": "r²SCAN", "program": "our DFT code", "energy_above_hull_meV_per_atom": 1, "magnetic_order": "antiferromagnetic", "kind_of_order_is_decided_in_this_method": false}, "notes_on_the_results": {"notes": ["The remaining notes are on the crystal's structure and ground state.", "The magnetic order is undecided, since the lowest states are too close to rank with confidence. DFT often gives a metal weak moments that the real one lacks, so this one's may not be real."]}, "run_times": {"this_property": ["Our DFT code, r²SCAN single point with Bader charges (40 atoms, 392 k-points, spin-polarised): 8.4 min on 16 vCPUs (Intel Xeon)."]}}